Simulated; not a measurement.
{"property": "local vibrational modes of a defect", "host": "In₀.₅Ga₀.₅As, with In and Ga in alternate (001) planes (the real alloy is mostly random)", "formula": "InGaAs2", "defect": "C on a site of As", "symbol": "C_As", "charge": "-1", "space_group_of_the_host": "P-4m2", "series": ["Local modes of an atom on a site of As in In₀.₅Ga₀.₅As, with In and Ga in alternate (001) planes (the real alloy is mostly random)", "Local modes of C_As in In₀.₅Ga₀.₅As, with In and Ga in alternate (001) planes (the real alloy is mostly random), by charge", "Local modes of C_As(-1) across hosts"], "method": "Every value is calculated by DFT, and not measured, in the plane-wave PAW program VASP 6.6.1, and is in the meta-GGA r²SCAN unless it's under another method's name. The cell has 64 sites, on the lattice of r²SCAN in our DFT code, with a shifted 2×2×2 k-mesh, a cutoff of 500 eV and the PAW files As_GW, C_GW_new, Ga_d_GW and In_d. Its charge has a uniform background, and its forces no correction for that. Each run began with a rough one in PBEsol, from neutral atoms, whose mismatch in charge can set off a BRMIX warning there. The form and spin that it starts from were the lowest at this charge in HSE06, in a search of many sites, shapes and spins in our DFT code, on an earlier build, in which this charge is stable for some Fermi levels. That leaves out states whose carrier spreads into the host's bands. Such a search misses a lower form in about 4% of cases. r²SCAN relaxed that start, and moved the light atom (C#1) by ±0.02 Å along three axes. The other force constants began as the perfect supercell's in r²SCAN, with guessed springs for new bonds. Those that a local mode needs were then calculated, by further moves along it, until at least 95% of it lay along calculated moves. That analysis is by our own code. To compare methods, r²SCAN, the screened hybrid HSE06 and the GGAs PBEsol and RPBE were each set to relax the defect in a cell of 64 sites with one k-point, and to move it there along the highest of those modes, up to three (only the highest of a degenerate set), allowing for a small change in their shape. All keep that one lattice. Each method's own would change its values. There is no dispersion term, spin–orbit coupling, temperature or zero-point expansion of the lattice.", "lab_check": "For modes of heavier atoms, r²SCAN passed a check against 45 measured lines in semiconductors, with none in an oxide. It found no mode for one. Its harmonic values of the rest were 2.0% off on average and 9% at worst, and its changes between defects in one host were 8% off, with the right sign in 269 of the 270 that were over 3%. HSE06 was about 2% off, and PBEsol and RPBE 3 to 4% too low. Over both H and heavier atoms, 45 isotope shifts were 4.6% off. Most of the measured lines were read in abstracts, reviews and tables, and no mode in a gap of the host's bands was among them.", "known_error": "No larger cell was tried in this host. In silicon, a cell of this size with this k-mesh mostly gave wavenumbers up to 3% lower than one of 216 sites, and another structure for H beside Pt or Ag. Harder PAW files at 950 eV changed 115 defects' modes by 0.5% on average and 7% at most. Moving every atom changed three defects' by at most 0.2%. A mode near a band's edge can count as local in one cell and not in another, and one can be missed if it's weakly localised, above all in a gap, or if it lies mostly on a displaced neighbour. Under 1,000 cm⁻¹ HSE06's values, which come from its forces, are now and then rough. ", "definitions": "A local mode here lies outside the perfect crystal's phonon bands (over 1% above their top, or in a gap and 2.5% clear of them), and has at least 30% of its kinetic energy on the light atoms and their neighbours. The defect's other atoms may have modes of their own, which are given apart, and only where they were calculated and lie over 2% above the bands. The point group is that of the atoms within about 3 Å of the defect, to 0.05 Å. Modes that it makes degenerate are given as one, at their mean, since the cell's shape and its k-points can split them, and can lower the point group too. Wavenumbers are harmonic unless they're called anharmonic, and are for each element's commonest isotope. Whether a mode shows in infrared absorption or Raman scattering isn't calculated. A light atom's force constants and own wavenumbers are with every other atom held, along its three principal axes, and aren't lines of a spectrum. Its quartiles are those of the wavenumbers among which its kinetic energy along that axis is shared once all atoms move. Inside the host's bands these are rough, since they rest mostly on the perfect crystal's force constants, and are no sharp lines. A small v is a vacancy.", "notes": ["The perfect host's force constants were partly calculated with the PAW file In_d_GW in place of In_d."], "structure_in_r²SCAN": {"shape": "One C lies on a 4-fold site of As, with 2 Ga at 2.05 Å and 2 In at 2.25 Å.", "point_group": "C2v", "atoms_Å": {"C#1": "0.000 0.000 0.000", "Ga#2": "1.710 -0.001 1.130", "Ga#3": "-1.710 -0.001 1.131", "In#4": "0.000 -1.786 -1.370", "In#5": "0.000 1.787 -1.368"}, "largest_force_left_eV/Å": 0.009}, "electrons_in_r²SCAN": {"net_spin_μB": 0, "least_gap_within_one_spin_at_the_k_point_eV": 1.31, "energies_of_other_net_spins_above_it_unrelaxed_with_64_sites_and_one_k_point_eV": {"2 μB": 1.26}}, "top_of_the_host's_phonon_bands_in_r²SCAN": "267 cm⁻¹, from the force constants of a perfect cell of 216 sites. Those lack the long-range field of the longest longitudinal optical waves, which may lie higher, or in a gap. Without that field a gap among the optical bands can also close, and a mode in it then isn't listed.", "local_modes": [{"r²SCAN_wavenumber_cm⁻¹": 553, "degeneracy": 1, "lies": "107% above the host's phonon bands", "shares_of_its_kinetic_energy": {"C#1": 0.93, "Ga#2": 0.03, "Ga#3": 0.03}, "moves_for_a_longest_of_1": {"C#1": "-1.00 0.00 0.00", "Ga#2": "0.07 0.00 0.03", "Ga#3": "0.07 0.00 -0.03"}, "changes_of_bonds_with_those_moves": {"C#1–Ga#2": 0.91, "C#1–Ga#3": -0.91}, "direction_of_C#1's_move": "90° from the c axis", "isotopes_in_r²SCAN": [{"change": "¹³C in place of ¹²C at C#1", "wavenumber_cm⁻¹": 533, "shift_cm⁻¹": -20.3}], "by_method_with_64_sites_and_one_k_point_cm⁻¹": {"r²SCAN": 563, "HSE06": 571, "PBEsol": 557, "RPBE": 564}, "methods'_range_as_%_of_their_mean": 2.5}, {"r²SCAN_wavenumber_cm⁻¹": 533, "degeneracy": 1, "lies": "99% above the host's phonon bands", "shares_of_its_kinetic_energy": {"C#1": 0.94}, "moves_for_a_longest_of_1": {"C#1": "0.00 0.00 1.00", "Ga#2": "-0.04 0.00 -0.04", "Ga#3": "0.04 0.00 -0.04"}, "changes_of_bonds_with_those_moves": {"C#1–Ga#2": -0.61, "C#1–Ga#3": -0.61, "C#1–In#5": 0.64, "C#1–In#4": 0.64}, "direction_of_C#1's_move": "0° from the c axis", "isotopes_in_r²SCAN": [{"change": "¹³C in place of ¹²C at C#1", "wavenumber_cm⁻¹": 513, "shift_cm⁻¹": -19.8}], "by_method_with_64_sites_and_one_k_point_cm⁻¹": {"r²SCAN": 538, "HSE06": 547, "PBEsol": 528, "RPBE": 537}, "methods'_range_as_%_of_their_mean": 3.6}, {"r²SCAN_wavenumber_cm⁻¹": 512, "degeneracy": 1, "lies": "92% above the host's phonon bands", "shares_of_its_kinetic_energy": {"C#1": 0.96}, "moves_for_a_longest_of_1": {"C#1": "0.00 -1.00 0.00"}, "changes_of_bonds_with_those_moves": {"C#1–In#5": 0.84, "C#1–In#4": -0.84}, "direction_of_C#1's_move": "90° from the c axis", "isotopes_in_r²SCAN": [{"change": "¹³C in place of ¹²C at C#1", "wavenumber_cm⁻¹": 493, "shift_cm⁻¹": -19.3}], "by_method_with_64_sites_and_one_k_point_cm⁻¹": {"r²SCAN": 503, "HSE06": 514, "PBEsol": 489, "RPBE": 497}, "methods'_range_as_%_of_their_mean": 5.1}], "light_atoms_in_r²SCAN": [{"atom": "C#1", "neighbours_Å": {"Ga#2": 2.05, "Ga#3": 2.05, "In#5": 2.251, "In#4": 2.251}, "principal_axes": [{"axis": "-1.00 0.00 0.00", "force_constant_eV/Å²": 12.7, "own_wavenumber_cm⁻¹": 536, "quartiles_cm⁻¹": [550, 550, 550]}, {"axis": "0.00 0.00 1.00", "force_constant_eV/Å²": 11.9, "own_wavenumber_cm⁻¹": 519, "quartiles_cm⁻¹": [530, 530, 530]}, {"axis": "0.00 1.00 0.00", "force_constant_eV/Å²": 11.1, "own_wavenumber_cm⁻¹": 502, "quartiles_cm⁻¹": [510, 510, 510]}]}], "bonds_by_method_with_64_sites_and_one_k_point_Å": {"mean from C#1 to Ga#2 and Ga#3": {"r²SCAN": 2.048, "HSE06": 2.045, "PBEsol": 2.037, "RPBE": 2.043}}, "host_crystal": {"primitive_cell_Å": ["4.1530 0.0000 0.0000", "0.0000 4.1530 0.0000", "0.0000 0.0000 5.9224"], "supercell_matrices": {"64 sites": [[2, -2, 0], [2, 2, 0], [0, 0, 2]]}}, "run_times": ["r²SCAN relaxation, force constants and local modes, in VASP, in the small cell, on a 2×2×2 k-mesh (64 atoms): 2,090 s on 32 vCPUs (Intel Xeon).", "r²SCAN relaxation and displacements, in VASP, in the small cell (64 atoms): 1,592 s on 16 vCPUs (Intel Xeon).", "HSE06 relaxation and displacements, in VASP, in the small cell (64 atoms): 2,795 s on 32 vCPUs (AMD EPYC).", "PBEsol relaxation and displacements, in VASP, in the small cell (64 atoms): 723 s on 16 vCPUs (AMD EPYC).", "RPBE relaxation and displacements, in VASP, in the small cell (64 atoms): 674 s on 16 vCPUs (AMD EPYC).", "r²SCAN single point at another spin, in VASP, in the small cell (64 atoms): 110 s on 32 vCPUs (AMD EPYC)."]}